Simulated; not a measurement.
{"material": "I4/mmm NbPd₃(001) on F-43m TiPtGe(100)", "family": "metals on semiconductors and insulators", "design": {"substrate": "TiPtGe", "film": "NbPd3", "fit": 1}, "method": "One abrupt interface between two stoichiometric slabs in vacuum, at 0 K, with the film strained to the substrate. Indices are on the axes of each space group's standard setting. Each crystal was relaxed beforehand in r²SCAN+rVV10 in VASP. The learned potential PET-MAD ranked its faces and endings, and with D3 chose the arrangement, and but for magnetic metals and some other magnets set the film's thinning and inner displacements and each slab's far face, which DFT holds as they are. r²SCAN+rVV10 in our DFT code (PAW, 480 eV, dipole correction) relaxed up to 6 Å on each side of the interface, and the same atoms of each slab alone, for up to three pairs of endings. The values are those of the pair with the highest work of separation less the cost of its two cuts, which is the potential's less what the bare slabs gain in DFT. Band edges are those of the unstrained bulk crystals in HSE06, plus any spin–orbit shift from r²SCAN in VASP, lined up by the atoms' potentials in each slab's middle, and followed to the interface along any field there.", "check_against_measurements": {"summary": "The barriers were compared with published measurements on 249 pairs, whatever face was measured and with a pair's two barriers related by its measured gap, and were 0.45 eV off for electrons and 0.53 for holes (root mean square), with the largest misses on wide gaps. Their differences between two substrates under one metal beat predicting none, though for electrons only narrowly without the gaps of over 5 eV, but those between two metals on one substrate didn't: they were 0.44 eV off against 0.38, though 70% of those measured at 0.2 eV or more had the right sign. The works were compared with those of 62 pairs, mostly from liquid drops on ceramics or glass and then raised by 28% (the median by which the solid metals' calculated surface energies exceed their liquids' measured surface tensions), and were 0.76 J/m² too high on average, most of all on nitrides, SiC and diamond, and their differences were worse than predicting none (1.04 against 0.54 J/m²). The dipole is unchecked. Where two metals' barriers were calculated to differ by 0.65 eV or more, the measured difference was typically a third of that, so a ranking of metals is the calculation's, and may not hold in real contacts. The 25 electron barriers that were calculated at 0.6 eV or less, with 1.5 eV or more for holes, were 0.5 eV too low on average. About a fifth of the library was added after this comparison: most of its magnets, ordered alloys and semimetals, every crystal of over 24 atoms, and those with Pr, Nd or a noble gas. Eleven electron barriers with those metals, seven of them Cr's, were then 0.77 eV off, or 0.43 without Cr on BN, which was 2.2 eV too low. Three more were stopped unfinished.", "properties": {"electron barrier": {"bar": "missed, with an error in a change of substrate of 0.63 eV, against a bar of 0.40 and 1.31 for predicting no change", "least_change_taken_as_resolved": "0.65 eV"}, "hole barrier": {"bar": "missed, with an error in a change of substrate of 0.80 eV, against a bar of 0.40 and 1.71 for predicting no change", "least_change_taken_as_resolved": "0.8 eV"}}, "failed": {"a barrier's change between two metals on one substrate": "an error of 0.44 eV, against a bar of 0.40 and 0.38 for predicting no change", "work of separation": "an error in a change of 1.04 J/m², against a bar of 0.45 and 0.54 for predicting no change"}}, "known_limit": "Against measurements of liquid metals on crystals with a gap, this method's works of separation did worse than predicting no change. They are those of ideal, clean faces, and can be many times the measured ones, above all on diamond, SiC and nitrides. Our DFT code often warns that a k-mesh, which is shifted off Γ, lacks the crystal's symmetry. For 107 bulk crystals with that warning, the HSE06 gaps were within 0.1 eV of VASP's. Its effect on the slabs is untested.", "warnings": ["Nothing tests how far the two crystals would react in time, or whether this interface could be grown. Other faces, endings or oxygen contents can give very different values."], "caution": "Some of these results are doubtful; see the notes after them.", "substrate": {"formula": "TiPtGe", "space_group": "F-43m", "lattice_lengths_A": [5.937, 5.937, 5.937], "face": "(100)", "cells_in_the_ending": 2, "outer_planes_before_relaxing": "Pt, Ti₂Ge₂ at 1.5 Å, Pt₂ at 3.0 Å", "on_the_relaxed_bare_face": "each element's outermost atom lies at a depth of 0.0 Å for Pt, 1.0 Å for Ge and 1.1 Å for Ti", "hse06_gap_eV": 1.5, "r2scan_rvv10_gap_without_spin_orbit_coupling_eV": 1.1, "spin_orbit_coupling_included": true, "bare_ionisation_energy_eV": 4.92, "bare_electron_affinity_eV": 3.42}, "film": {"formula": "NbPd3", "space_group": "I4/mmm", "lattice_lengths_A": [3.896, 3.896, 7.995], "face": "(001)", "cells_in_the_ending": 1, "outer_planes_before_relaxing": "NbPd, Pd₂ at 2.0 Å", "on_the_relaxed_bare_face": "each element's outermost atom lies at a depth of 0.0 Å for Pd and 0.0 Å for Nb", "note": "The lattice lengths are the unstrained crystal's, and the bare levels the strained film's.", "bare_work_function_eV": 4.76}, "fit": "5 cells of NbPd₃(001) on 4 of TiPtGe(100), with [2-10] along [01-1], in 70.5 Å² and 156 atoms; the film is strained by −3.6% and −3.6% in the plane and +3.9% along its normal", "values": {"electron_barrier_eV": 1.1, "hole_barrier_eV": 0.4, "work_of_separation_J_per_m2": 3.5, "shortest_distance_across_A": 2.58, "interface_dipole_eV": 0.25}, "standard_errors": {}, "definitions": {"electron_barrier_eV": "The substrate's conduction edge less the Fermi level.", "hole_barrier_eV": "The Fermi level less the substrate's valence edge.", "work_of_separation_J_per_m2": "The energy to part the interface into two relaxed slabs, with the film still strained.", "shortest_distance_across_A": "The shortest distance between an atom of the substrate and one of the film.", "interface_dipole_eV": "How far joining raises the film's levels against the substrate's, from where a common vacuum level puts them."}, "search": ["the learned potential PET-MAD, with D3's dispersion, relaxed 32 placings of 2 pairs of endings, and has a work of separation of 3.85 J/m² for this one", "TiPtGe(100) is made neutral by a partly filled outer plane, and ends, before relaxing and in 2 cells of its face, in Pt, Ti₂Ge₂ at 1.5 Å, Pt₂ at 3.0 Å", "NbPd₃ ends, before relaxing and in one cell of its face, in NbPd, Pd₂ at 2.0 Å"], "other_endings": ["in the same DFT with NbPd₃ ending in Pd₂, NbPd at 2.0 Å, which ranks 0.30 J/m² behind: electron barrier 1.06 eV, hole barrier 0.44 eV, dipole −0.08 eV and work of separation 3.20 J/m², with a bare work function of 4.39 eV for NbPd₃ and Pd–Ge nearest across (its joined cell's furthest atom, of Pd, moved 1.31 Å; less sure, for states deep in a bare slab's gap, a rearranged joined cell and the start of a reaction or of mixing)"], "bonding": "shortest distance across 2.58 Å (Pd–Ti, the film's atom first); contacts within 1.17 times their covalent radii and 0.7 Å of both atoms' shortest: Pd–Ti 5.7 per nm² at 2.58–2.95 Å, Pd–Ge 5.7 per nm² at 2.59–2.87 Å, Pd–Pt 5.7 per nm² at 2.60–2.65 Å, Nb–Pt 5.7 per nm² at 2.69 Å, Nb–Ge 5.7 per nm² at 2.94–3.14 Å, Nb–Ti 5.7 per nm² at 3.20–3.21 Å", "structure": {"cell_A": [[0.0, 8.396, 0.0], [-8.396, 0.0, 0.0], [0.0, 0.0, 48.0]], "symbols": "Pt Ti Ge Ti Ge Pt Pt Ti Ge Ti Ge Pt Pt Ti Ge Ti Ge Pt Pt Ti Ge Ti Ge Pt Pt Ti Ge Ti Ge Pt Pt Ti Ge Ti Ge Pt Pt Ti Ge Ti Ge Pt Pt Ti Ge Ti Ge Pt Pt Ti Ge Ti Ge Pt Pt Ti Ge Ti Ge Pt Pt Ti Ge Ti Ge Pt Pt Ti Ge Ti Ge Pt Pt Ti Ge Ti Ge Pt Pt Ti Ge Ti Ge Pt Pt Ti Ge Ti Ge Pt Pt Ti Ge Ti Ge Pt Pd Pd Nb Pd Pd Pd Nb Pd Pd Pd Nb Pd Pd Pd Nb Pd Pd Pd Nb Pd Pd Pd Nb Pd Pd Pd Nb Pd Pd Pd Nb Pd Pd Pd Nb Pd Pd Pd Nb Pd Pd Pd Nb Pd Pd Pd Nb Pd Pd Pd Nb Pd Pd Pd Nb Pd Pd Pd Nb Pd", "substrate_atoms": 96, "positions_from_the_learned_potential_A": [[-0.01, 6.29, 6.56], [-2.3, 6.3, 7.65], [-0.0, 4.06, 7.56], [-1.91, 2.1, 7.66], [-4.2, 4.32, 7.56], [-2.1, 4.2, 9.13], [-6.3, 4.19, 9.13], [-0.0, 0.01, 10.57], [-2.1, 2.1, 10.6], [-8.4, 4.19, 10.57], [-2.1, 6.29, 10.6], [0.0, 6.3, 12.06], [0.0, 2.1, 12.06], [-2.1, 6.3, 13.54], [0.0, 4.2, 13.54], [-2.1, 2.1, 13.54], [0.0, 0.0, 13.54], [-2.1, 4.2, 15.03], [-6.3, 4.2, 15.03], [-0.0, 0.0, 16.51], [-2.1, 2.1, 16.51], [0.0, 4.2, 16.51], [-2.1, 6.3, 16.51], [-0.0, 6.3, 18.0], [-0.0, 2.1, 18.0], [-6.3, 2.1, 19.48], [0.0, 4.2, 19.48], [-2.1, 2.1, 19.48], [0.0, 0.0, 19.48], [-2.1, 4.2, 20.96], [-6.3, 4.2, 20.96], [-0.0, 0.0, 22.45], [-2.1, 2.1, 22.45], [0.0, 4.2, 22.45], [-2.1, 6.3, 22.45], [0.0, 6.3, 23.93], [0.0, 2.1, 23.93], [-6.3, 2.1, 25.42], [-0.01, 4.2, 25.41], [-6.3, 6.3, 25.41], [-8.38, 8.39, 25.41], [-2.11, 4.22, 26.88], [-6.33, 4.23, 26.87], [-8.38, 8.23, 28.45], [-2.13, 2.11, 28.31], [-0.02, 4.38, 28.44], [-6.26, 2.09, 28.31], [-8.39, 2.11, 29.54], [-4.2, 2.09, 6.56], [-6.49, 2.1, 7.65], [-4.2, 8.26, 7.56], [-6.11, 6.3, 7.66], [-0.0, 0.12, 7.56], [-6.3, 8.39, 9.13], [-2.1, 8.39, 9.13], [-4.2, 4.2, 10.57], [-6.3, 6.29, 10.6], [-4.2, 8.39, 10.57], [-6.3, 2.1, 10.6], [-4.2, 2.1, 12.06], [-4.2, 6.3, 12.06], [-6.3, 2.1, 13.54], [-4.2, 0.0, 13.54], [-6.3, 6.3, 13.54], [-4.2, 4.2, 13.54], [-6.3, 0.0, 15.03], [-2.1, 0.0, 15.03], [-4.2, 4.2, 16.51], [-6.3, 6.3, 16.51], [-4.2, 0.0, 16.51], [-6.3, 2.1, 16.51], [-4.2, 2.1, 18.0], [-4.2, 6.3, 18.0], [-2.1, 6.3, 19.48], [-4.2, 0.0, 19.48], [-6.3, 6.3, 19.48], [-4.2, 4.2, 19.48], [-6.3, 0.0, 20.96], [-2.1, 0.0, 20.96], [-4.2, 4.2, 22.45], [-6.3, 6.3, 22.45], [-4.2, 0.0, 22.45], [-6.3, 2.1, 22.45], [-4.2, 2.1, 23.93], [-4.2, 6.3, 23.93], [-2.09, 6.3, 25.41], [-4.18, 8.39, 25.39], [-2.1, 2.1, 25.42], [-4.21, 4.2, 25.39], [-6.28, 8.38, 26.88], [-2.06, 8.37, 26.86], [-4.26, 4.13, 28.31], [-6.43, 6.31, 28.47], [-4.14, 0.09, 28.31], [-1.96, 6.3, 28.47], [-4.2, 6.31, 29.54], [-0.84, 7.99, 41.44], [-8.4, 2.11, 41.44], [-1.68, 1.27, 39.49], [-7.56, 0.43, 39.48], [-0.0, 2.11, 37.41], [-0.84, 7.99, 37.41], [-7.57, 0.42, 35.34], [-1.67, 1.27, 35.34], [-0.86, 8.0, 33.3], [-8.39, 2.11, 33.24], [-2.02, 1.45, 31.17], [-7.58, 0.28, 31.21], [-5.88, 1.27, 41.44], [-5.04, 3.79, 41.44], [-6.72, 2.95, 39.49], [-4.2, 2.11, 39.48], [-5.04, 3.79, 37.41], [-5.88, 1.27, 37.41], [-4.2, 2.11, 35.38], [-6.73, 2.95, 35.34], [-5.88, 1.29, 33.33], [-5.0, 3.78, 33.3], [-6.39, 2.77, 31.17], [-4.2, 2.11, 29.9], [-7.56, 4.63, 41.44], [-6.72, 7.15, 41.44], [-8.4, 6.31, 39.49], [-5.88, 5.47, 39.48], [-6.72, 7.15, 37.41], [-7.56, 4.63, 37.41], [-5.88, 5.46, 35.35], [-0.0, 6.31, 35.34], [-7.54, 4.62, 33.3], [-6.72, 7.13, 33.29], [-8.39, 6.31, 30.93], [-6.03, 5.32, 31.13], [-4.2, 6.31, 41.44], [-3.36, 0.43, 41.44], [-5.04, 7.99, 39.49], [-2.52, 7.15, 39.48], [-3.36, 0.43, 37.41], [-4.2, 6.31, 37.41], [-2.51, 7.15, 35.35], [-5.05, 7.97, 35.35], [-4.2, 6.31, 33.22], [-3.39, 0.44, 33.3], [-5.07, 8.12, 31.33], [-2.36, 7.3, 31.13], [-2.52, 2.95, 41.44], [-1.68, 5.47, 41.44], [-3.36, 4.63, 39.49], [-0.84, 3.79, 39.48], [-1.68, 5.47, 37.41], [-2.52, 2.95, 37.41], [-0.82, 3.79, 35.34], [-3.35, 4.65, 35.35], [-2.51, 2.94, 33.33], [-1.67, 5.49, 33.28], [-3.33, 4.49, 31.33], [-0.82, 3.94, 31.21]], "relaxed_positions_A": [[-0.01, 6.29, 6.56], [-2.3, 6.3, 7.65], [-0.0, 4.06, 7.56], [-1.91, 2.1, 7.66], [-4.2, 4.32, 7.56], [-2.1, 4.2, 9.13], [-6.3, 4.19, 9.13], [-0.0, 0.01, 10.57], [-2.1, 2.1, 10.6], [-8.4, 4.19, 10.57], [-2.1, 6.29, 10.6], [0.0, 6.3, 12.06], [0.0, 2.1, 12.06], [-2.1, 6.3, 13.54], [0.0, 4.2, 13.54], [-2.1, 2.1, 13.54], [0.0, 0.0, 13.54], [-2.1, 4.2, 15.03], [-6.3, 4.2, 15.03], [0.0, 0.0, 16.51], [-2.1, 2.1, 16.51], [0.0, 4.2, 16.51], [-2.1, 6.3, 16.51], [0.0, 6.3, 18.0], [0.0, 2.1, 18.0], [-6.3, 2.1, 19.48], [0.0, 4.2, 19.48], [-2.1, 2.1, 19.48], [0.0, 0.0, 19.48], [-2.1, 4.2, 20.96], [-6.3, 4.2, 20.96], [0.0, 0.0, 22.45], [-2.1, 2.1, 22.45], [0.0, 4.2, 22.45], [-2.1, 6.3, 22.45], [0.0, 6.3, 23.93], [0.0, 2.1, 23.93], [-6.29, 2.1, 25.42], [-0.01, 4.2, 25.41], [-6.31, 6.31, 25.42], [-8.38, 8.39, 25.41], [-2.1, 4.21, 26.89], [-6.33, 4.23, 26.87], [-8.38, 8.25, 28.43], [-2.15, 2.09, 28.33], [-0.02, 4.35, 28.43], [-6.24, 2.11, 28.33], [-8.4, 2.1, 29.54], [-4.2, 2.09, 6.56], [-6.49, 2.1, 7.65], [-4.2, 8.26, 7.56], [-6.11, 6.3, 7.66], [-0.0, 0.12, 7.56], [-6.3, 8.39, 9.13], [-2.1, 8.39, 9.13], [-4.2, 4.2, 10.57], [-6.3, 6.29, 10.6], [-4.2, 8.39, 10.57], [-6.3, 2.1, 10.6], [-4.2, 2.1, 12.06], [-4.2, 6.3, 12.06], [-6.3, 2.1, 13.54], [-4.2, 0.0, 13.54], [-6.3, 6.3, 13.54], [-4.2, 4.2, 13.54], [-6.3, 0.0, 15.03], [-2.1, 0.0, 15.03], [-4.2, 4.2, 16.51], [-6.3, 6.3, 16.51], [-4.2, 0.0, 16.51], [-6.3, 2.1, 16.51], [-4.2, 2.1, 18.0], [-4.2, 6.3, 18.0], [-2.1, 6.3, 19.48], [-4.2, 0.0, 19.48], [-6.3, 6.3, 19.48], [-4.2, 4.2, 19.48], [-6.3, 0.0, 20.96], [-2.1, 0.0, 20.96], [-4.2, 4.2, 22.45], [-6.3, 6.3, 22.45], [-4.2, 0.0, 22.45], [-6.3, 2.1, 22.45], [-4.2, 2.1, 23.93], [-4.2, 6.3, 23.93], [-2.09, 6.29, 25.42], [-4.19, 8.39, 25.4], [-2.1, 2.1, 25.42], [-4.21, 4.2, 25.4], [-6.29, 8.39, 26.89], [-2.07, 8.37, 26.87], [-4.23, 4.12, 28.31], [-6.44, 6.3, 28.51], [-4.17, 0.09, 28.31], [-1.96, 6.3, 28.51], [-4.2, 6.3, 29.53], [-0.84, 7.98, 41.45], [-8.39, 2.11, 41.45], [-1.68, 1.27, 39.5], [-7.56, 0.43, 39.5], [0.0, 2.11, 37.43], [-0.84, 7.98, 37.43], [-7.58, 0.42, 35.36], [-1.67, 1.27, 35.36], [-0.86, 7.99, 33.34], [-8.4, 2.11, 33.27], [-2.02, 1.46, 31.2], [-7.62, 0.3, 31.24], [-5.88, 1.27, 41.45], [-5.04, 3.79, 41.45], [-6.72, 2.95, 39.5], [-4.2, 2.11, 39.5], [-5.04, 3.78, 37.43], [-5.88, 1.27, 37.43], [-4.2, 2.11, 35.4], [-6.72, 2.94, 35.36], [-5.88, 1.28, 33.34], [-5.0, 3.77, 33.3], [-6.38, 2.75, 31.2], [-4.2, 2.1, 29.92], [-7.56, 4.63, 41.45], [-6.72, 7.15, 41.45], [-8.39, 6.3, 39.5], [-5.88, 5.47, 39.5], [-6.72, 7.14, 37.43], [-7.56, 4.63, 37.43], [-5.87, 5.46, 35.36], [0.0, 6.3, 35.36], [-7.54, 4.62, 33.34], [-6.73, 7.12, 33.28], [-8.39, 6.3, 30.97], [-6.02, 5.32, 31.18], [-4.2, 6.3, 41.45], [-3.36, 0.43, 41.45], [-5.04, 7.98, 39.5], [-2.52, 7.15, 39.5], [-3.36, 0.43, 37.43], [-4.2, 6.3, 37.43], [-2.52, 7.15, 35.36], [-5.05, 7.97, 35.37], [-4.2, 6.3, 33.24], [-3.39, 0.44, 33.3], [-5.08, 8.07, 31.35], [-2.37, 7.29, 31.18], [-2.52, 2.95, 41.45], [-1.68, 5.47, 41.45], [-3.36, 4.62, 39.5], [-0.84, 3.79, 39.5], [-1.68, 5.46, 37.43], [-2.52, 2.95, 37.43], [-0.82, 3.79, 35.36], [-3.34, 4.64, 35.37], [-2.51, 2.94, 33.34], [-1.66, 5.49, 33.28], [-3.31, 4.54, 31.35], [-0.78, 3.91, 31.24]], "largest_force_eV_per_A": 0.021}, "notes_on_the_results": {"warnings": ["Alone, the slab of TiPtGe has states deep in its gap, as a face that isn't fully reconstructed does. Its bare levels, the dipole and the work may therefore be far from a real surface's, and so may the line-up where the crystals hardly bond.", "The joined cell has rearranged, moving an atom of Pd in NbPd₃ by 1.3 Å, and another search could end elsewhere.", "The crystals have begun to react or mix, and the values include that. These atoms have lost at least half of their shortest bonds to their own crystal, and are bonded to the other: 1 Pd of NbPd₃ (from Pd to Ti)."]}, "run_times": ["structure search with the learned potential PET-MAD and D3 (156 atoms): 230 s on 16 vCPUs (Intel Xeon).", "r²SCAN+rVV10 potentials and edges of a bulk crystal in our DFT code (3 atoms): 5 s on 16 vCPUs (AMD EPYC).", "HSE06 band edges of a bulk crystal in our DFT code (3 atoms): 8 s on 16 vCPUs (AMD EPYC).", "r²SCAN+rVV10 relaxation of a slab in our DFT code, 5 runs (60 to 156 atoms): 46 to 466 s each on 16 vCPUs (Intel Xeon).", "r²SCAN+rVV10 single point of a slab in our DFT code, 2 runs (156 atoms): 221 to 228 s each on 60 vCPUs (AMD EPYC).", "r²SCAN+rVV10 single point of a slab in our DFT code, 3 runs (60 to 96 atoms): 81 to 203 s each on 16 vCPUs (Intel Xeon)."]}